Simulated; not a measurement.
{"material": "amorphous Ge₂₁Se₇₉", "family": "chalcogenide glasses", "design": {"Ge": 21, "As": 0, "Sb": 0, "Si": 0, "Ga": 0, "chalcogens": {"Se": 100}}, "nominal_atomic_percent": {"Ge": 21, "Se": 79.0}, "method": "One small cell of this glass, which a learned potential quenched from the melt. r²SCAN-D3 in the DFT code relaxed the atoms without spin, in a cell whose volume the potential had set, and HSE06 was run on the result. A gap lies between a cell's highest filled and lowest empty levels at Γ. The gap without tail states leaves about four orbitals per hundred atoms out of each band. The formation energy is from the elements' crystals, with no correction. The quench is many orders of magnitude faster than any real melt's, and the glass has no hydrogen or pores, so a deposited film may be denser or lighter. This composition may crystallise or unmix when it is really melted. In tests r²SCAN-D3 lowered the potential's resting cells by 20 to 75 meV/atom, so the potential's structures are approximate.", "check_against_measurements": "None of these values has been checked against measurements.", "atoms_in_the_cell": {"Ge": 17, "Se": 64}, "shows_crystalline_order": false, "formation_energy_ev_per_atom": -0.098, "r2scan_gap_ev": 1.078, "r2scan_gap_without_tail_states_ev": 1.712, "hse06_gap_ev": 1.522, "hse06_gap_without_tail_states_ev": 2.316, "relaxation": {"converged": true, "steps": 46, "energy_change_ev": -4.244, "largest_force_left_ev_per_angstrom": 0.068}, "structure_from_the_learned_potential": {"cubic_cell_side_angstrom": 13.831, "positions_angstrom": {"Ge": [[11.954, 8.902, 3.425], [10.37, 3.784, 1.418], [2.101, 7.735, 11.687], [7.375, 1.318, 4.07], [13.824, 7.065, 5.99], [4.605, 3.306, 3.792], [9.664, 12.493, 11.131], [10.405, 5.56, 12.708], [7.22, 10.162, 7.544], [13.809, 11.605, 4.333], [6.5, 8.544, 5.164], [4.244, 5.426, 10.741], [8.186, 6.67, 7.864], [10.518, 1.105, 3.803], [10.173, 4.582, 9.101], [2.234, 6.941, 8.151], [12.517, 0.501, 10.939]], "Se": [[1.004, 13.286, 7.918], [10.525, 2.315, 8.423], [2.401, 8.823, 9.599], [9.202, 7.637, 12.658], [4.749, 0.262, 13.085], [6.223, 10.725, 2.159], [0.065, 8.493, 12.641], [3.217, 12.704, 3.313], [8.417, 9.907, 5.509], [8.073, 8.684, 9.172], [2.128, 10.686, 3.788], [2.97, 6.095, 2.03], [7.851, 4.962, 9.528], [9.136, 2.908, 4.844], [7.622, 12.068, 12.276], [5.616, 8.57, 2.955], [4.094, 5.471, 8.356], [9.236, 4.747, 3.275], [11.977, 5.348, 0.633], [7.048, 0.497, 12.649], [5.935, 0.82, 5.882], [2.067, 4.01, 1.452], [11.563, 1.744, 1.785], [0.179, 0.141, 4.253], [9.57, 12.435, 8.725], [1.709, 11.776, 13.323], [5.564, 7.244, 11.594], [12.04, 8.824, 5.929], [5.113, 3.028, 6.102], [0.331, 1.203, 12.525], [12.048, 0.528, 5.524], [13.313, 5.775, 4.085], [5.461, 12.145, 3.858], [2.058, 5.374, 11.616], [4.771, 5.658, 3.477], [13.814, 7.635, 2.652], [10.433, 6.119, 7.294], [11.746, 5.208, 10.774], [0.048, 13.276, 0.227], [9.934, 8.034, 2.486], [3.874, 2.423, 12.735], [12.943, 12.045, 10.311], [2.701, 11.74, 7.43], [11.384, 10.973, 11.777], [2.191, 7.918, 5.971], [6.089, 2.183, 2.302], [12.076, 11.154, 2.777], [2.364, 2.657, 3.349], [5.056, 9.52, 6.788], [3.996, 12.002, 9.38], [4.013, 8.318, 12.996], [6.89, 6.307, 5.867], [4.364, 0.463, 9.211], [13.233, 10.896, 6.54], [8.789, 13.35, 3.482], [2.171, 1.268, 8.929], [5.469, 3.458, 11.328], [10.38, 0.78, 11.898], [12.777, 1.944, 9.024], [10.395, 8.983, 0.352], [8.943, 3.776, 13.321], [7.233, 12.339, 8.469], [0.064, 5.932, 8.083], [1.03, 9.757, 0.545]]}}, "structure_relaxed_by_dft": {"cubic_cell_side_angstrom": 13.831, "positions_angstrom": {"Ge": [[11.87, 8.819, 3.502], [10.037, 3.909, 1.56], [1.561, 7.342, 11.474], [7.684, 1.382, 4.714], [0.046, 6.918, 5.807], [5.022, 3.161, 3.304], [9.669, 12.823, 11.031], [10.207, 5.49, 12.78], [7.138, 10.209, 7.888], [13.746, 11.916, 4.025], [6.654, 8.665, 5.411], [3.932, 5.071, 10.706], [8.31, 6.709, 8.093], [10.749, 1.488, 4.203], [10.273, 4.445, 9.133], [2.265, 6.749, 7.976], [12.824, 0.568, 10.804]], "Se": [[0.996, 13.411, 7.089], [10.894, 2.397, 8.199], [2.022, 8.539, 9.48], [9.114, 7.657, 12.8], [5.099, 0.198, 13.257], [6.558, 10.876, 2.545], [13.3, 8.1, 12.287], [3.215, 12.483, 2.315], [8.462, 10.133, 5.896], [7.933, 8.624, 9.449], [1.829, 10.758, 3.122], [2.946, 5.773, 2.962], [7.936, 4.858, 9.564], [9.326, 3.247, 5.243], [7.985, 11.924, 12.471], [5.909, 8.7, 3.154], [4.209, 5.445, 8.353], [9.276, 4.945, 3.597], [11.732, 5.336, 0.75], [7.367, 13.616, 0.111], [5.928, 1.118, 6.25], [2.344, 4.31, 1.255], [10.721, 1.664, 1.858], [0.073, 0.393, 3.372], [8.913, 13.33, 8.796], [1.606, 11.301, 13.013], [4.958, 6.883, 11.866], [12.1, 8.549, 5.833], [5.014, 3.202, 5.692], [0.669, 0.968, 12.461], [12.879, 1.463, 5.203], [13.512, 5.703, 3.796], [5.099, 12.306, 3.678], [1.608, 4.978, 11.173], [5.281, 5.441, 2.705], [13.782, 7.699, 2.589], [10.6, 6.264, 7.646], [11.635, 4.717, 11.073], [0.178, 13.031, 0.045], [9.728, 8.158, 2.671], [4.706, 2.471, 13.274], [12.828, 12.226, 9.792], [3.042, 12.269, 7.128], [11.282, 11.086, 11.143], [2.246, 7.836, 5.851], [6.917, 1.946, 2.556], [11.806, 11.098, 2.882], [2.978, 2.315, 2.359], [5.062, 9.54, 6.944], [3.168, 11.968, 9.438], [3.192, 7.84, 13.125], [7.081, 6.414, 6.055], [3.685, 0.381, 10.062], [13.376, 11.656, 6.316], [9.305, 13.504, 4.776], [2.227, 1.734, 8.879], [5.27, 3.123, 11.017], [10.724, 0.954, 11.855], [13.37, 2.113, 9.071], [10.318, 8.93, 0.461], [8.523, 3.965, 13.574], [6.788, 12.347, 8.85], [0.195, 5.548, 7.732], [0.558, 9.457, 0.098]]}}, "run_times": ["a learned potential's quench at 0.5 K/ps in LAMMPS, 4 melts to a run, 4 runs (400 atoms): 3,843 to 6,762 s each on 4 vCPUs (AMD EPYC, Intel Xeon).", "a learned potential's quench of 6 small cells in LAMMPS (81 atoms): 235 s on 4 vCPUs (AMD EPYC).", "r²SCAN-D3 relaxation, 6 runs (81 atoms): 232 to 844 s each on 16 vCPUs (AMD EPYC, Intel Xeon).", "r²SCAN-D3 single point, 6 runs (81 atoms): 10 to 32 s each on 16 vCPUs (AMD EPYC, Intel Xeon).", "HSE06 single point, 6 runs (81 atoms): 27 to 112 s each on 16 vCPUs (AMD EPYC, Intel Xeon)."]}